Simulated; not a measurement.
{"property": "segregation of a dopant, solute or vacancy to a planar fault", "host": "Ge", "host_structure": "diamond-cubic", "fault": "extrinsic stacking fault on (1 1 1)", "guest": "interstitial Pt, neutral", "series": ["Interstitials at the extrinsic stacking fault on (1 1 1) in diamond-cubic Ge"], "definition": "A segregation energy is that of the cell with the guest at a site, less that with it at the reference, 9.9 Å from the fault's middle. A negative one means that the fault binds the guest. The record is for this charge alone, which needn't be the stable one.", "method": "r²SCAN in VASP 6.6.1, with plane waves and PAW, in a fixed periodic cell of 168 sites, in which the faults lie 23 Å apart and the guest 13.9 Å from its images. The learned potential PET-MAD, which knows no charge, relaxed 16 starts, in the empty spheres and bonds near the fault and far from it. r²SCAN relaxed every atom from 11 starts, among them the potential's lowest forms, shaken and without symmetry. It took the PAW files Ge and Pt, and our own optimiser moved the atoms. Any Bader charges are critic2's, on VASP's grid, and any moments are within the PAW spheres. The plane waves had a cutoff of 350 eV, with Gaussian smearing of 0.01 eV, and energies are taken to zero width. The k-mesh was 2×2×1, shifted off Γ. Each final structure was run with and without spin, unless it had closed shells and a gap of over 0.4 eV, and the lower state kept. HSE06 and PBEsol repeated the main sites as single points on r²SCAN's structures, at 350 and 350 eV. The structures were scaled by 1.004 for PBEsol, which brings the pure host to that functional's own volume. HSE06 began from r²SCAN's spin, at the one k-point (¼, ¼, ¼) and with a coarser grid for the orbitals, and its energies add r²SCAN's change from those to its own mesh and grid. There is no spin–orbit coupling, and no vibration or temperature. Neighbours are listed out to 3.00 Å, or to 1.22 times the nearest one's distance if that is more. The clean fault's and the perfect crystal's values are from smaller cells, with their own meshes and cutoffs.", "known_errors": "No segregation energy has been checked against a measurement. Wider or longer cells moved ten guests' energies by 0.003 eV (3%) on average, and at most by 0.019. A search with about three times the starts, and harder shakes, changed one of 32 cases drawn at random by over 0.01 eV: an interstitial H, by 0.08. None of those guests had a lone pair. Any checks and tests that are quoted were made in another program, our DFT code, on like cells. On 33 cases in semiconductors, the two programs' segregation energies differed on average by 0.005 eV (2%) in r²SCAN and 0.004 (2%) in HSE06, and at most by 0.04 of 1.5 eV.", "segregation_energy_on_the_lowest_site_found_in_or_beside_the_fault_eV": {"r2SCAN": -0.17, "HSE06": -0.154, "PBEsol": -0.146}, "agreement": "The methods agree on the sign. They span 0.024, or 15% of their mean size.", "sites": [{"height_ang": 0.0, "segregation_energy_eV": {"r2SCAN": -0.021}, "r2SCAN": {"neighbours_ang": "2 Ge at 2.495, 3 Ge at 2.500, 1 Ge at 2.506", "bader_charge_e": -0.7, "gap_on_a_mesh_that_misses_the_band_edges_eV": 0.69}}, {"height_ang": -1.68, "segregation_energy_eV": {"r2SCAN": -0.17, "HSE06": -0.154, "PBEsol": -0.146}, "r2SCAN": {"neighbours_ang": "1 Ge at 2.490, 3 Ge at 2.496, 2 Ge at 2.502", "bader_charge_e": -0.7, "gap_on_a_mesh_that_misses_the_band_edges_eV": 0.65}}, {"height_ang": -4.88, "segregation_energy_eV": {"r2SCAN": -0.164}, "r2SCAN": {"neighbours_ang": "2 Ge at 2.491, 3 Ge at 2.499, 1 Ge at 2.505", "bader_charge_e": -0.7, "gap_on_a_mesh_that_misses_the_band_edges_eV": 0.66}}, {"height_ang": -9.87, "role": "the reference", "stands_at_eV": 0.0, "r2SCAN": {"neighbours_ang": "4 Ge at 2.497, 2 Ge at 2.502", "bader_charge_e": -0.7, "gap_on_a_mesh_that_misses_the_band_edges_eV": 0.76}}, {"height_ang": -11.49, "segregation_energy_eV": {"r2SCAN": 0.006}, "r2SCAN": {"neighbours_ang": "3 Ge at 2.495, 3 Ge at 2.499", "bader_charge_e": -0.7, "gap_on_a_mesh_that_misses_the_band_edges_eV": 0.73}}], "relaxation_volume_at_the_reference_from_the_cell's_pressure_r2SCAN_ang3": 17.3, "clean_fault_r2SCAN": {"energy_mJ_per_m2": 71.8, "expansion_along_the_normal_ang": 0.043, "volume_for_each_site_ang3": 22.95}, "perfect_crystal_r2SCAN": {"space_group": "Fd-3m (227)", "unstrained_cell_to_which_the_indices_refer": {"a_ang": 5.68, "b_ang": 5.68, "c_ang": 5.68, "alpha": 90.0, "beta": 90.0, "gamma": 90.0}, "bulk_modulus_at_fixed_shape_and_sites_GPa": 73, "unstrained_gap_on_its_own_denser_mesh_eV": 0.37}, "structures_r2SCAN": {"about": "The atoms are those nearest the guest, in Å from it, with z along the fault's normal.", "cell_ang": [[12.049, -6.957, 0.0], [0.0, 13.913, 0.0], [0.0, 0.0, 22.998]], "at_a_height_of_-1.68_ang": ["Pt 0.000 0.000 0.000", "Ge 2.130 1.221 -0.415", "Ge -2.131 1.230 -0.413", "Ge -2.118 -1.229 0.485", "Ge -0.005 2.448 0.484", "Ge 0.007 -2.467 -0.411", "Ge 2.121 -1.238 0.483", "Ge 0.002 -0.006 3.688", "Ge -2.037 1.171 -2.868", "Ge 2.040 1.171 -2.870", "Ge 0.002 -2.359 -2.868", "Ge 0.002 2.344 2.928", "Ge -2.031 -1.180 2.929", "Ge 2.036 -1.181 2.927", "Ge 0.001 2.301 -3.666", "Ge -1.997 -1.160 -3.666", "Ge 1.999 -1.160 -3.667"], "at_the_reference": ["Pt 0.000 0.000 0.000", "Ge 2.127 0.005 -1.303", "Ge 2.125 0.008 1.312", "Ge -2.135 0.003 -1.297", "Ge -0.003 1.244 -2.166", "Ge -0.003 -1.231 2.176", "Ge -2.132 0.007 1.311", "Ge -0.004 -3.413 -1.208", "Ge -0.004 3.427 1.220", "Ge 2.033 -2.318 -2.068", "Ge -2.043 -2.319 -2.067", "Ge -0.006 -3.501 1.260", "Ge 2.033 2.331 2.078", "Ge -0.004 3.513 -1.248", "Ge -2.041 2.330 2.076"]}, "run_times": ["r²SCAN relaxation of the perfect crystal, in VASP (2 atoms): 169 s on 16 vCPUs (AMD EPYC).", "r²SCAN relaxation of a fault, with single points of it and of the perfect crystal, in VASP (14 atoms): 325 s on 32 vCPUs (AMD EPYC).", "a search of a guest's sites and forms on the learned potential PET-MAD (168 atoms): 181 s on 16 vCPUs (AMD EPYC).", "r²SCAN runs of the wide cell without a guest, in VASP, 2 runs (168 atoms): 264 to 1,621 s each on 32 vCPUs (AMD EPYC).", "r²SCAN relaxation and single point of a guest at one site, in VASP, 11 runs (169 atoms): 1,492 to 3,922 s each on 32 vCPUs (AMD EPYC, Intel Xeon).", "HSE06 single points on r²SCAN's structures, in VASP, 2 runs (169 atoms): 1,827 to 1,965 s each on 32 vCPUs (AMD EPYC).", "PBEsol search for the perfect crystal's volume, in VASP (2 atoms): 15 s on 16 vCPUs (AMD EPYC).", "PBEsol single points on r²SCAN's structures, in VASP, 2 runs (169 atoms): 244 to 783 s each on 32 vCPUs (AMD EPYC)."]}